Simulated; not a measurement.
{"series": "Single impacts of Ar at 50 eV on Si(100)-(2×1), with one Br on each dimer atom, at 30° from the normal", "what_changes": "the aim, and with it the azimuth", "about": "These values are gathered from the members' own records, and the series may have further members that aren't given here. A pair of members is compared in the methods that have both. The methods disagree on it if two put it in opposite orders, each by more than any stated margin, and it's otherwise too close to tell if one is within that margin. Signs are counted likewise. A percentage is null where the mean size is within the margin. Agreement between methods doesn't show that they're right.", "quantities": [{"quantity": "the share of its energy that the projectile takes away, in %", "methods_and_checks": ["Each value is from one trajectory of a neutral atom into a slab at rest, by Born–Oppenheimer dynamics in VASP in the functional that is named. It hasn't been checked against measurements. The periodic cells are small, which can change what leaves and the damage. Such cells were tested against much larger ones with Ar, on a learned potential. Where either cell lost an atom off its top, both lost as many in about 70%. The counts of broken bonds differed by 28% of their mean. Bonds are judged by distance."], "members": [{"member": "point 1 of an evenly scattered sequence", "note": "In r²SCAN: The Ar is reflected, and keeps 1.62 eV (3.2% of its energy). Knocked off the top: Br. Once relaxed, the slab's remaining atoms are within 0.3 Å of their places, and no bond between them is broken or new.", "r²SCAN": 3.2, "PBEsol": 2.8, "RPBE": 4.0}, {"member": "point 2 of an evenly scattered sequence", "note": "In r²SCAN: The Ar hasn't left by the end, when it's 3.7 Å beneath the host's top, with 0.2 eV of kinetic energy. Nothing leaves within 564 fs. The impact reaches the slab's back, so the slab wasn't relaxed. Its own record lists a doubt.", "r²SCAN": 0.0}]}, {"quantity": "the projectile's greatest depth beneath the host's highest atom, in Å", "methods_and_checks": ["Each value is from one trajectory of a neutral atom into a slab at rest, by Born–Oppenheimer dynamics in VASP in the functional that is named. It hasn't been checked against measurements."], "members": [{"member": "point 1 of an evenly scattered sequence", "r²SCAN": 0.49, "PBEsol": 0.78, "RPBE": 0.44}, {"member": "point 2 of an evenly scattered sequence", "note": "Its own record lists a doubt.", "r²SCAN": 4.78}]}, {"quantity": "the greatest kinetic energy of any of the slab's atoms, in eV", "methods_and_checks": ["Each value is from one trajectory of a neutral atom into a slab at rest, by Born–Oppenheimer dynamics in VASP in the functional that is named. It hasn't been checked against measurements."], "members": [{"member": "point 1 of an evenly scattered sequence", "r²SCAN": 24.29, "PBEsol": 25.77, "RPBE": 24.55}, {"member": "point 2 of an evenly scattered sequence", "note": "Its own record lists a doubt.", "r²SCAN": 23.2}]}, {"quantity": "the potential energy at the step with the greatest force on the projectile, in eV", "methods_and_checks": ["Single points in VASP on structures from one r²SCAN trajectory for each member, counted from the slab at rest and the projectile far away. All the methods share those structures, and what an impact leaves is partly chance, so their agreement doesn't make a jump between members a trend. No such energy has been checked against a measurement."], "members": [{"member": "point 1 of an evenly scattered sequence", "r²SCAN": 24.97, "r²SCAN+rVV10": 24.78, "PBEsol": 23.8, "RPBE": 25.57}, {"member": "point 2 of an evenly scattered sequence", "note": "Its own record lists a doubt.", "r²SCAN": 23.24, "r²SCAN+rVV10": 23.03, "PBEsol": 21.97, "RPBE": 23.82, "HSE06": 23.41}], "agreement": {"margin": 0.2, "all methods": {"on_each_member's_sign": {"agree": 2, "disagree": 0}, "on_each_pair's_order": {"agree": 1, "disagree": 0}}, "r²SCAN+rVV10 against r²SCAN": {"on_each_member's_sign": {"agree": 2, "disagree": 0}, "on_each_pair's_order": {"agree": 1, "disagree": 0}, "mean_difference": -0.2, "mean_absolute_difference_as_percent_of_the_mean_size": 0.8, "mean_absolute_difference_in_changes_between_members_as_percent_of_their_mean_size": 1.2}, "PBEsol against r²SCAN": {"on_each_member's_sign": {"agree": 2, "disagree": 0}, "on_each_pair's_order": {"agree": 1, "disagree": 0}, "mean_difference": -1.22, "mean_absolute_difference_as_percent_of_the_mean_size": 5.1, "mean_absolute_difference_in_changes_between_members_as_percent_of_their_mean_size": 5.8}, "RPBE against r²SCAN": {"on_each_member's_sign": {"agree": 2, "disagree": 0}, "on_each_pair's_order": {"agree": 1, "disagree": 0}, "mean_difference": 0.59, "mean_absolute_difference_as_percent_of_the_mean_size": 2.4, "mean_absolute_difference_in_changes_between_members_as_percent_of_their_mean_size": 1.2}}}]}